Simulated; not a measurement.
{"solid": "ZnP4", "about": "A crystal that was tested as a rival to conductors in their atomic layer deposition. It may be unstable, or no solid at these temperatures. It was relaxed from a database's structure, with no shaking. No other forms were searched, so this needn't be the lowest or the usual one.", "method": "Plane-wave PAW DFT, with no Hubbard U or spin–orbit coupling. rev-vdW-DF2 made the structures, and the other functionals are single points on those. Each energy had a search for lower electronic states, and is extrapolated to no smearing. optB88-vdW is close kin to rev-vdW-DF2, so their agreement shows little, and RPBE has no dispersion, which leaves layered and molecular crystals strained or unbound. Every functional's thermal terms come from rev-vdW-DF2's harmonic phonons (by phonopy), at a fixed volume, with no electronic, magnetic or configurational entropy. Melting, sublimation and other changes of phase are ignored.", "lab_check": "This sort of solid hasn't been checked against measurements here.", "formation_in_eV_an_atom": {"from": "solid Zn and black phosphorus", "static_energy": {"rev-vdW-DF2": -0.115, "r²SCAN+rVV10": -0.154, "optB88-vdW": -0.123, "RPBE": -0.125}, "agreement_on_that": "The methods agree on the sign, and range over 0.04 eV an atom, or 30% of their mean.", "enthalpy_at_298_K": {"rev-vdW-DF2": -0.114, "r²SCAN+rVV10": -0.154, "optB88-vdW": -0.122, "RPBE": -0.124}, "free_energy_at_200_°C": {"rev-vdW-DF2": -0.117, "r²SCAN+rVV10": -0.156, "optB88-vdW": -0.125, "RPBE": -0.127}, "free_energy_at_300_°C": {"rev-vdW-DF2": -0.117, "r²SCAN+rVV10": -0.157, "optB88-vdW": -0.125, "RPBE": -0.127}, "free_energy_at_400_°C": {"rev-vdW-DF2": -0.118, "r²SCAN+rVV10": -0.157, "optB88-vdW": -0.126, "RPBE": -0.128}}, "in_rev-vdW-DF2": {"space_group": "P4_12_12 (92)", "volume_in_Å³_an_atom": 18.4, "shortest_distances_in_Å": {"P–P": 2.199, "P–Zn": 2.528}, "structure": {"cell": {"a_Å": 5.028, "b_Å": 5.028, "c_Å": 14.562, "alpha": 90.0, "beta": 90.0, "gamma": 90.0}, "fractional_positions": "Zn 0.8049 0.8049 0.5000; Zn 0.6951 0.3049 0.7500; Zn 0.3049 0.6951 0.2500; Zn 0.1951 0.1951 0.0000; P 0.9293 0.3199 0.2982; P 0.0707 0.6801 0.7982; P 0.3199 0.9293 0.7018; P 0.8199 0.5707 0.0482; P 0.1028 0.9854 0.3748; P 0.5146 0.6028 0.6248; P 0.4854 0.3972 0.1248; P 0.6028 0.5146 0.3752; P 0.3972 0.4854 0.8752; P 0.8972 0.0146 0.8748; P 0.9854 0.1028 0.6252; P 0.0146 0.8972 0.1252; P 0.6801 0.0707 0.2018; P 0.4293 0.1801 0.4518; P 0.5707 0.8199 0.9518; P 0.1801 0.4293 0.5482"}, "phonons": {"atoms_in_the_supercell": 80, "highest_in_cm⁻¹_with_no_LO–TO_splitting": 455, "zero_point_energy_in_eV_an_atom": 0.046, "entropy_at_298_K_in_J/K_a_mole_of_formula_units": 139.3}}, "Kohn–Sham_gap_in_eV_on_the_k-mesh,_which_can_miss_the_band_edges_or_a_crossing": {"rev-vdW-DF2": 0.86, "r²SCAN+rVV10": 1.06, "optB88-vdW": 0.91, "RPBE": 0.91}, "run_times": ["rev-vdW-DF2 relaxation of a crystal (20 atoms): 10 s on 16 vCPUs (AMD EPYC).", "rev-vdW-DF2 single point, with a search for lower electronic states (20 atoms): 14 s on 16 vCPUs (AMD EPYC).", "r²SCAN+rVV10 single point, with a search for lower electronic states (20 atoms): 21 s on 16 vCPUs (AMD EPYC).", "optB88-vdW single point, with a search for lower electronic states (20 atoms): 20 s on 16 vCPUs (AMD EPYC).", "RPBE single point, with a search for lower electronic states (20 atoms): 11 s on 16 vCPUs (AMD EPYC).", "rev-vdW-DF2 forces for phonopy's finite displacements, in the DFT code (80 atoms): 176 s on 16 vCPUs (AMD EPYC)."]}